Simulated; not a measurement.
{"material": "P6₃/m Ca₅P₃O₁₂F(11-20) on P4/mmm Ca₃BN₃(100)", "family": "junctions of semiconductors and insulators", "design": {"substrate": "Ca3BN3", "film": "Ca5P3O12F", "fit": 1}, "method": "One abrupt interface between two stoichiometric slabs in vacuum, at 0 K, with the film strained to the substrate. Indices are on the axes of each space group's standard setting. Each crystal was relaxed beforehand in r²SCAN+rVV10 in VASP. The learned potential PET-MAD ranked its faces and endings, and with D3 chose the arrangement, and but for magnetic metals and some other magnets set the film's thinning and inner displacements and each slab's far face, which DFT holds as they are. r²SCAN+rVV10 in our DFT code (PAW, 480 eV, dipole correction) relaxed up to 6 Å on each side of the interface, and the same atoms of each slab alone, for up to three pairs of endings. The values are those of the pair with the highest work of separation less the cost of its two cuts, which is the potential's less what the bare slabs gain in DFT. Band edges are those of the unstrained bulk crystals in HSE06, plus any spin–orbit shift from r²SCAN in VASP, lined up by the atoms' potentials in each slab's middle, and followed to the interface along any field there.", "check_against_measurements": {"summary": "The valence offsets were compared with published measurements on 103 pairs, whatever face was measured, and the conduction offsets on 40, many of them derived from measured gaps. They were 0.91 and 0.93 eV off (root mean square). Half of the valence offsets were within 0.38 eV, but 19 missed by over 1 eV, and the worst by 3.9 eV. Sorted afterwards, those with a face that is said to be made neutral by a partly filled plane, or with a warning of a field, did no better than predicting no change, and those with a gap of over 6 eV were about 1.2 eV off. The work and the dipole are unchecked. About a fifth of the library was added after this comparison: most of its magnets, ordered alloys and semimetals, every crystal of over 24 atoms, and those with Pr, Nd or a noble gas.", "properties": {"valence offset": {"bar": "missed, with a mean error in a change of 0.92 eV, against a bar of 0.35 and 1.76 for predicting no change", "least_change_taken_as_resolved": "0.95 eV"}, "conduction offset": {"bar": "missed, with a mean error in a change of 0.70 eV, against a bar of 0.35 and 1.42 for predicting no change", "least_change_taken_as_resolved": "0.95 eV"}}}, "warnings": ["Only those faces of Ca₅P₃O₁₂F that have small cells were tried, so it may have one of lower energy.", "Nothing tests how far the two crystals would react in time, or whether this interface could be grown. Other faces, endings or oxygen contents can give very different values."], "caution": "Some of these results are doubtful; see the notes after them.", "substrate": {"formula": "Ca3BN3", "space_group": "P4/mmm", "lattice_lengths_A": [3.545, 3.545, 8.099], "face": "(100)", "cells_in_the_ending": 2, "outer_planes_before_relaxing": "Ca₂N, Ca₂B₂N₄ at 1.8 Å", "on_the_relaxed_bare_face": "each element's outermost atom lies at a depth of 0.0 Å for Ca, 0.1 Å for N and 1.6 Å for B", "hse06_gap_eV": 1.29, "r2scan_rvv10_gap_without_spin_orbit_coupling_eV": 0.79, "spin_orbit_coupling_included": false, "bare_ionisation_energy_eV": 2.17, "bare_electron_affinity_eV": 0.88}, "film": {"formula": "Ca5P3O12F", "space_group": "P6_3/m", "lattice_lengths_A": [9.32, 9.32, 6.859], "face": "(11-20)", "cells_in_the_ending": 1, "outer_planes_before_relaxing": "Ca₂OF, O₄ at 1.1 Å, Ca₂PO at 1.4 Å, PO₂ at 1.9 Å (the cut goes through a plane of Ca₄O₂F₂, and leaves it partly filled, with Ca₂OF)", "on_the_relaxed_bare_face": "each element's outermost atom lies at a depth of 0.0 Å for O, 0.5 Å for F, 0.7 Å for Ca and 1.3 Å for P", "note": "The lattice lengths are the unstrained crystal's, and the bare levels the strained film's.", "hse06_gap_eV": 7.54, "r2scan_rvv10_gap_without_spin_orbit_coupling_eV": 6.38, "spin_orbit_coupling_included": false, "bare_ionisation_energy_eV": 7.2, "bare_electron_affinity_eV": -0.35}, "fit": "1 cell of Ca₅P₃O₁₂F(11-20) on 4 of Ca₃BN₃(100), with [0001] along [010], in 114.8 Å² and 364 atoms; the film is strained by +3.4% and +0.3% in the plane and −1.2% along its normal", "values": {"valence_offset_eV": -4.63, "conduction_offset_eV": 1.63, "work_of_separation_J_per_m2": 1.49, "shortest_distance_across_A": 2.28, "interface_dipole_eV": 0.4, "alignment": "straddling (type I), with the lower conduction edge in Ca₃BN₃ and the higher valence edge in Ca₃BN₃"}, "standard_errors": {}, "definitions": {"valence_offset_eV": "The film's valence edge less the substrate's.", "conduction_offset_eV": "The film's conduction edge less the substrate's.", "work_of_separation_J_per_m2": "The energy to part the interface into two relaxed slabs, with the film still strained.", "shortest_distance_across_A": "The shortest distance between an atom of the substrate and one of the film.", "interface_dipole_eV": "How far joining raises the film's levels against the substrate's, from where a common vacuum level puts them."}, "search": ["the learned potential PET-MAD, with D3's dispersion, relaxed 32 placings, and has a work of separation of 1.61 J/m² for this one", "Ca₃BN₃(100) is made neutral by a partly filled outer plane, and ends, before relaxing and in 2 cells of its face, in Ca₂N, Ca₂B₂N₄ at 1.8 Å", "Ca₅P₃O₁₂F ends, before relaxing and in one cell of its face, in Ca₂OF, O₄ at 1.1 Å, Ca₂PO at 1.4 Å, PO₂ at 1.9 Å (the cut goes through a plane of Ca₄O₂F₂, and leaves it partly filled, with Ca₂OF)"], "other_endings": [], "bonding": "shortest distance across 2.28 Å (O–Ca, the film's atom first); contacts within 1.17 times their covalent radii and 0.7 Å of both atoms' shortest: O–Ca 11.3 per nm² at 2.28–2.64 Å, Ca–N 4.4 per nm² at 2.32–2.60 Å, F–Ca 0.9 per nm² at 2.51 Å, P–Ca 2.6 per nm² at 2.75–3.04 Å, Ca–B 1.7 per nm² at 2.92 Å", "structure": {"cell_A": [[-7.089, 0.0, 0.0], [0.0, -16.198, 0.0], [0.0, 0.0, 57.6]], "symbols": "Ca N Ca Ca B N N Ca B N N Ca Ca N Ca Ca N Ca B N N Ca B N N Ca Ca N Ca Ca N Ca B N N Ca B N N Ca Ca N Ca Ca N Ca B N N Ca B N N Ca Ca N Ca Ca N Ca B N N Ca B N N Ca Ca N Ca Ca N Ca B N N Ca B N N Ca Ca N Ca Ca N Ca B N N Ca B N N Ca Ca N Ca N Ca Ca B N N Ca B N N Ca Ca N Ca Ca N Ca B N N Ca B N N Ca Ca N Ca Ca N Ca B N N Ca B N N Ca Ca N Ca Ca N Ca B N N Ca B N N Ca Ca N Ca Ca N Ca B N N Ca B N N Ca Ca N Ca Ca N Ca B N N Ca B N N Ca Ca N Ca Ca N Ca B N N Ca B N N Ca Ca N O Ca Ca F O O O O P Ca Ca O P O O O O O O P Ca Ca P O O O O O O P O Ca Ca P O O O O O Ca Ca Ca Ca F F O O O O O P Ca Ca O P O O O O O O P Ca Ca P O O O O O O P O Ca Ca P O O O O O Ca Ca Ca Ca F F O O O O O P Ca Ca O P O O O O O O P Ca Ca P O O O O O O P O Ca Ca P O O O O O Ca Ca Ca Ca F F O O O O O P Ca Ca O P O O O O O O P Ca Ca P O O O O O O P O Ca Ca P O O O O Ca Ca F O", "substrate_atoms": 196, "positions_from_the_learned_potential_A": [[-1.77, -2.16, 7.04], [-1.77, -16.19, 7.15], [-5.31, -5.93, 7.04], [-0.08, -0.0, 8.77], [-7.09, -4.05, 8.65], [-0.1, -2.71, 8.68], [-6.99, -5.39, 8.68], [-3.46, -16.19, 8.77], [-3.54, -4.05, 8.65], [-3.45, -2.7, 8.68], [-3.64, -5.39, 8.68], [-1.77, -2.29, 10.46], [-1.77, -5.82, 10.29], [-1.77, -16.2, 10.46], [-5.32, -2.28, 10.28], [-5.31, -5.81, 10.46], [-5.32, -16.2, 10.3], [-7.08, -0.0, 12.18], [-7.09, -4.05, 12.18], [-7.07, -2.7, 12.18], [-0.02, -5.39, 12.18], [-3.56, -0.0, 12.18], [-3.54, -4.05, 12.18], [-3.56, -2.7, 12.18], [-3.53, -5.39, 12.19], [-1.77, -2.25, 13.93], [-1.77, -5.85, 13.93], [-1.77, 0.0, 13.93], [-5.32, -2.25, 13.93], [-5.32, -5.85, 13.93], [-5.32, 0.0, 13.93], [0.0, 0.0, 15.7], [0.0, -4.05, 15.7], [0.0, -2.7, 15.7], [0.0, -5.4, 15.7], [-3.54, 0.0, 15.7], [-3.54, -4.05, 15.7], [-3.54, -2.7, 15.7], [-3.54, -5.4, 15.7], [-1.77, -2.25, 17.47], [-1.77, -5.85, 17.47], [-1.77, 0.0, 17.47], [-5.32, -2.25, 17.47], [-5.32, -5.85, 17.47], [-5.32, 0.0, 17.47], [0.0, 0.0, 19.25], [0.0, -4.05, 19.25], [0.0, -2.7, 19.25], [0.0, -5.4, 19.25], [-3.54, 0.0, 19.25], [-3.54, -4.05, 19.25], [-3.54, -2.7, 19.25], [-3.54, -5.4, 19.25], [-1.77, -2.25, 21.02], [-1.77, -5.85, 21.02], [-1.77, 0.0, 21.02], [-5.32, -2.25, 21.02], [-5.32, -5.85, 21.02], [-5.32, 0.0, 21.02], [0.0, 0.0, 22.79], [0.0, -4.05, 22.79], [0.0, -2.7, 22.79], [0.0, -5.4, 22.79], [-3.54, 0.0, 22.79], [-3.54, -4.05, 22.79], [-3.54, -2.7, 22.79], [-3.54, -5.4, 22.79], [-1.77, -2.25, 24.56], [-1.77, -5.85, 24.56], [-1.77, 0.0, 24.56], [-5.32, -2.25, 24.56], [-5.32, -5.85, 24.56], [-5.32, 0.0, 24.56], [-0.03, -0.0, 26.31], [-0.0, -4.06, 26.29], [-0.01, -2.72, 26.21], [-7.08, -5.41, 26.34], [-3.54, -0.0, 26.32], [-3.54, -4.08, 26.3], [-3.54, -2.73, 26.24], [-3.55, -5.42, 26.35], [-1.8, -2.29, 28.09], [-1.76, -5.84, 28.15], [-1.81, -0.01, 28.12], [-5.32, -2.3, 27.93], [-5.3, -5.85, 28.24], [-5.36, -0.03, 28.08], [-0.07, -16.17, 29.78], [-0.05, -4.18, 29.7], [-7.06, -2.86, 29.48], [-0.07, -5.52, 29.83], [-3.59, -0.01, 29.81], [-3.49, -4.1, 29.85], [-3.56, -2.76, 29.7], [-3.48, -5.45, 29.95], [-0.83, -6.2, 31.98], [-5.47, -2.24, 31.08], [-5.42, -0.05, 31.48], [-5.32, -10.26, 7.04], [-5.31, -8.09, 7.15], [-1.77, -14.03, 7.04], [-3.62, -8.1, 8.77], [-3.54, -12.15, 8.65], [-3.64, -10.81, 8.68], [-3.44, -13.49, 8.68], [-7.01, -8.09, 8.77], [-7.09, -12.14, 8.65], [-6.99, -10.8, 8.68], [-0.1, -13.49, 8.68], [-5.32, -10.39, 10.46], [-5.32, -13.92, 10.29], [-5.32, -8.1, 10.46], [-1.77, -10.38, 10.28], [-1.77, -13.9, 10.46], [-1.77, -8.1, 10.3], [-3.53, -8.1, 12.18], [-3.54, -12.14, 12.18], [-3.53, -10.8, 12.18], [-3.56, -13.49, 12.18], [-0.01, -8.1, 12.18], [-7.09, -12.14, 12.18], [-0.01, -10.8, 12.18], [-7.07, -13.49, 12.19], [-5.32, -10.35, 13.93], [-5.32, -13.95, 13.93], [-5.32, -8.1, 13.93], [-1.77, -10.35, 13.93], [-1.77, -13.95, 13.93], [-1.77, -8.1, 13.93], [-3.54, -8.1, 15.7], [-3.54, -12.15, 15.7], [-3.54, -10.8, 15.7], [-3.54, -13.49, 15.7], [0.0, -8.1, 15.7], [0.0, -12.15, 15.7], [0.0, -10.8, 15.7], [0.0, -13.49, 15.7], [-5.32, -10.35, 17.47], [-5.32, -13.95, 17.47], [-5.32, -8.1, 17.47], [-1.77, -10.35, 17.47], [-1.77, -13.95, 17.47], [-1.77, -8.1, 17.47], [-3.54, -8.1, 19.25], [-3.54, -12.15, 19.25], [-3.54, -10.8, 19.25], [-3.54, -13.49, 19.25], [0.0, -8.1, 19.25], [0.0, -12.15, 19.25], [0.0, -10.8, 19.25], [0.0, -13.49, 19.25], [-5.32, -10.35, 21.02], [-5.32, -13.95, 21.02], [-5.32, -8.1, 21.02], [-1.77, -10.35, 21.02], [-1.77, -13.95, 21.02], [-1.77, -8.1, 21.02], [-3.54, -8.1, 22.79], [-3.54, -12.15, 22.79], [-3.54, -10.8, 22.79], [-3.54, -13.49, 22.79], [0.0, -8.1, 22.79], [0.0, -12.15, 22.79], [0.0, -10.8, 22.79], [0.0, -13.49, 22.79], [-5.32, -10.35, 24.56], [-5.32, -13.95, 24.56], [-5.32, -8.1, 24.56], [-1.77, -10.35, 24.56], [-1.77, -13.95, 24.56], [-1.77, -8.1, 24.56], [-3.54, -8.11, 26.35], [-3.54, -12.14, 26.3], [-3.53, -10.8, 26.3], [-3.54, -13.49, 26.3], [-7.08, -8.11, 26.33], [-0.0, -12.15, 26.3], [-7.08, -10.81, 26.31], [-0.02, -13.49, 26.27], [-5.28, -10.41, 28.16], [-5.32, -13.96, 28.01], [-5.27, -8.13, 28.21], [-1.77, -10.42, 28.15], [-1.8, -13.94, 28.14], [-1.74, -8.13, 28.12], [-3.37, -8.1, 29.85], [-3.55, -12.32, 29.81], [-3.54, -10.98, 29.77], [-3.6, -13.66, 29.82], [-7.07, -8.2, 29.72], [-7.07, -12.16, 29.75], [-7.06, -10.81, 29.78], [-7.06, -13.5, 29.67], [-5.42, -14.01, 31.3], [-0.66, -10.47, 32.05], [-2.07, -8.54, 31.81], [-2.15, -9.22, 50.56], [-0.73, -5.4, 49.88], [-0.83, -10.93, 49.79], [-5.8, -0.23, 50.06], [-2.15, -3.8, 49.7], [-3.28, -14.07, 49.47], [-0.83, -13.3, 49.43], [-2.15, -6.94, 49.42], [-2.22, -8.46, 49.25], [-5.66, -14.39, 49.15], [-5.8, -2.02, 48.85], [-5.87, -4.39, 49.04], [-2.23, -13.25, 48.73], [-2.56, -11.75, 48.58], [-5.94, -10.83, 48.72], [-0.98, -8.96, 48.39], [-3.45, -8.76, 48.36], [-3.51, -2.07, 48.41], [-1.01, -2.08, 48.26], [-2.26, -2.98, 48.42], [-2.3, -16.18, 47.95], [-5.68, -8.45, 47.81], [-5.85, -5.22, 47.73], [-4.68, -6.21, 47.61], [-0.04, -6.1, 47.78], [-7.03, -15.62, 47.53], [-4.53, -15.62, 47.39], [-2.15, -13.86, 47.29], [-5.59, -12.94, 47.3], [-5.86, -11.42, 47.31], [-2.33, -3.88, 47.15], [-2.4, -6.29, 46.95], [-2.4, -10.25, 46.78], [-5.83, -16.06, 46.68], [-5.82, -1.4, 46.49], [-4.75, -10.67, 46.52], [-0.1, -11.18, 46.54], [-5.86, -4.27, 46.51], [-2.31, -1.12, 45.95], [-0.5, -13.56, 45.71], [-0.56, -2.83, 45.71], [-4.06, -2.85, 45.67], [-4.02, -13.7, 45.68], [-2.35, -8.21, 45.68], [-5.96, -8.21, 45.63], [-5.88, -15.31, 45.35], [-2.34, -12.13, 44.95], [-3.57, -5.44, 44.92], [-1.07, -5.46, 44.93], [-2.31, -15.04, 44.79], [-2.31, -0.37, 44.6], [-5.85, -6.19, 44.63], [-5.85, -10.19, 44.49], [-5.85, -12.54, 44.37], [-2.31, -5.01, 44.14], [-2.3, -3.46, 44.09], [-5.85, -2.74, 44.05], [-1.04, -0.82, 43.83], [-3.56, -0.82, 43.82], [-3.56, -10.31, 43.72], [-1.05, -10.3, 43.73], [-2.31, -11.2, 43.72], [-2.31, -8.15, 43.42], [-5.85, -0.2, 43.35], [-5.85, -13.35, 43.05], [-4.59, -14.24, 43.04], [-0.02, -14.25, 43.05], [-0.02, -7.53, 42.95], [-4.59, -7.53, 42.95], [-2.31, -5.61, 42.72], [-5.85, -4.89, 42.69], [-5.85, -3.34, 42.64], [-2.3, -12.01, 42.41], [-2.31, -14.36, 42.29], [-2.3, -2.16, 42.14], [-5.85, -7.98, 42.18], [-5.85, -9.51, 41.98], [-4.59, -2.9, 41.87], [-0.02, -2.9, 41.87], [-5.85, -12.41, 41.83], [-2.31, -9.21, 41.35], [-0.53, -5.53, 41.09], [-0.54, -10.92, 41.08], [-4.08, -10.92, 41.09], [-4.08, -5.53, 41.09], [-2.31, -0.12, 41.09], [-5.85, -0.13, 41.08], [-5.85, -7.24, 40.82], [-2.31, -4.04, 40.34], [-3.56, -13.55, 40.3], [-1.05, -13.56, 40.3], [-2.31, -6.94, 40.19], [-2.31, -8.47, 39.99], [-5.85, -14.29, 40.03], [-5.85, -2.09, 39.88], [-5.85, -4.44, 39.76], [-2.31, -13.11, 39.53], [-2.3, -11.56, 39.48], [-5.85, -10.84, 39.45], [-1.04, -8.92, 39.23], [-3.56, -8.92, 39.22], [-3.56, -2.21, 39.12], [-1.05, -2.2, 39.13], [-2.31, -3.1, 39.12], [-2.31, -0.05, 38.82], [-5.85, -8.3, 38.75], [-5.85, -5.25, 38.45], [-4.59, -6.15, 38.44], [-0.02, -6.15, 38.44], [-0.02, -15.63, 38.34], [-4.59, -15.63, 38.34], [-2.31, -13.71, 38.12], [-5.85, -12.99, 38.09], [-5.85, -11.44, 38.03], [-2.3, -3.91, 37.8], [-2.31, -6.26, 37.68], [-2.3, -10.26, 37.54], [-5.85, -16.08, 37.57], [-5.85, -1.41, 37.41], [-4.6, -11.0, 37.25], [-0.02, -10.99, 37.26], [-5.87, -4.31, 37.23], [-2.32, -1.07, 36.67], [-0.52, -13.66, 36.57], [-0.52, -2.78, 36.56], [-4.08, -2.85, 36.53], [-4.08, -13.67, 36.54], [-2.33, -8.23, 36.48], [-5.85, -8.26, 36.48], [-5.84, -15.36, 36.19], [-2.3, -12.23, 35.65], [-3.65, -5.27, 35.65], [-1.15, -5.52, 35.71], [-2.29, -14.99, 35.53], [-2.28, -0.33, 35.32], [-5.93, -6.18, 35.56], [-5.85, -10.22, 35.34], [-5.87, -12.57, 35.26], [-2.33, -4.92, 34.93], [-2.19, -3.39, 34.87], [-5.85, -2.86, 34.96], [-1.02, -0.72, 34.52], [-3.49, -0.73, 34.45], [-3.53, -10.35, 34.47], [-1.04, -10.35, 34.5], [-2.28, -11.27, 34.47], [-2.3, -8.18, 34.14], [-5.78, -0.12, 33.82], [-5.82, -13.19, 33.87], [-4.54, -14.07, 33.74], [-7.04, -14.11, 33.64], [-7.08, -7.55, 33.89], [-4.59, -7.46, 33.85], [-2.36, -5.5, 33.49], [-6.19, -5.0, 33.54], [-5.92, -3.48, 33.57], [-2.28, -12.01, 33.09], [-2.23, -14.41, 33.14], [-2.18, -2.08, 32.92], [-5.83, -7.99, 33.11], [-5.8, -9.51, 32.97], [-4.53, -3.32, 32.86], [-7.01, -2.77, 32.75], [-5.77, -12.12, 32.76], [-3.96, -10.55, 32.07], [-4.27, -5.65, 32.22], [-1.95, -0.03, 31.66], [-5.84, -7.37, 31.69]], "relaxed_positions_A": [[-1.77, -2.16, 7.04], [-1.77, -16.19, 7.15], [-5.31, -5.93, 7.04], [-0.08, -0.0, 8.77], [-7.09, -4.05, 8.65], [-0.1, -2.71, 8.68], [-6.99, -5.39, 8.68], [-3.46, -16.19, 8.77], [-3.54, -4.05, 8.65], [-3.45, -2.7, 8.68], [-3.64, -5.39, 8.68], [-1.77, -2.29, 10.46], [-1.77, -5.82, 10.29], [-1.77, -16.2, 10.46], [-5.32, -2.28, 10.28], [-5.31, -5.81, 10.46], [-5.32, -16.2, 10.3], [-7.08, -0.0, 12.18], [-7.09, -4.05, 12.18], [-7.07, -2.7, 12.18], [-0.02, -5.39, 12.18], [-3.56, -0.0, 12.18], [-3.54, -4.05, 12.18], [-3.56, -2.7, 12.18], [-3.53, -5.39, 12.19], [-1.77, -2.25, 13.93], [-1.77, -5.85, 13.93], [-1.77, 0.0, 13.93], [-5.32, -2.25, 13.93], [-5.32, -5.85, 13.93], [-5.32, 0.0, 13.93], [0.0, 0.0, 15.7], [0.0, -4.05, 15.7], [0.0, -2.7, 15.7], [0.0, -5.4, 15.7], [-3.54, 0.0, 15.7], [-3.54, -4.05, 15.7], [-3.54, -2.7, 15.7], [-3.54, -5.4, 15.7], [-1.77, -2.25, 17.47], [-1.77, -5.85, 17.47], [-1.77, 0.0, 17.47], [-5.32, -2.25, 17.47], [-5.32, -5.85, 17.47], [-5.32, 0.0, 17.47], [0.0, 0.0, 19.25], [0.0, -4.05, 19.25], [0.0, -2.7, 19.25], [0.0, -5.4, 19.25], [-3.54, 0.0, 19.25], [-3.54, -4.05, 19.25], [-3.54, -2.7, 19.25], [-3.54, -5.4, 19.25], [-1.77, -2.25, 21.02], [-1.77, -5.85, 21.02], [-1.77, 0.0, 21.02], [-5.32, -2.25, 21.02], [-5.32, -5.85, 21.02], [-5.32, 0.0, 21.02], [0.0, 0.0, 22.79], [0.0, -4.05, 22.79], [0.0, -2.7, 22.79], [0.0, -5.4, 22.79], [-3.54, 0.0, 22.79], [-3.54, -4.05, 22.79], [-3.54, -2.7, 22.79], [-3.54, -5.4, 22.79], [-1.77, -2.25, 24.56], [-1.77, -5.85, 24.56], [-1.77, 0.0, 24.56], [-5.32, -2.25, 24.56], [-5.32, -5.85, 24.56], [-5.32, 0.0, 24.56], [-0.02, -0.0, 26.31], [0.0, -4.08, 26.3], [-0.01, -2.73, 26.22], [-7.07, -5.42, 26.35], [-3.53, 0.0, 26.31], [-3.54, -4.08, 26.32], [-3.53, -2.74, 26.26], [-3.54, -5.43, 26.37], [-1.79, -2.29, 28.1], [-1.74, -5.84, 28.14], [-1.8, -0.01, 28.15], [-5.32, -2.3, 27.93], [-5.29, -5.85, 28.24], [-5.35, -0.04, 28.11], [-0.04, -16.17, 29.77], [-0.03, -4.18, 29.73], [-7.06, -2.87, 29.49], [-0.04, -5.52, 29.86], [-3.59, -0.01, 29.82], [-3.48, -4.1, 29.88], [-3.57, -2.76, 29.73], [-3.45, -5.45, 29.99], [-0.89, -6.25, 31.96], [-5.48, -2.23, 31.08], [-5.42, -0.04, 31.53], [-5.32, -10.26, 7.04], [-5.31, -8.09, 7.15], [-1.77, -14.03, 7.04], [-3.62, -8.1, 8.77], [-3.54, -12.15, 8.65], [-3.64, -10.81, 8.68], [-3.44, -13.49, 8.68], [-7.01, -8.09, 8.77], [-7.09, -12.14, 8.65], [-6.99, -10.8, 8.68], [-0.1, -13.49, 8.68], [-5.32, -10.39, 10.46], [-5.32, -13.92, 10.29], [-5.32, -8.1, 10.46], [-1.77, -10.38, 10.28], [-1.77, -13.9, 10.46], [-1.77, -8.1, 10.3], [-3.53, -8.1, 12.18], [-3.54, -12.14, 12.18], [-3.53, -10.8, 12.18], [-3.56, -13.49, 12.18], [-0.01, -8.1, 12.18], [-7.09, -12.14, 12.18], [-0.01, -10.8, 12.18], [-7.07, -13.49, 12.19], [-5.32, -10.35, 13.93], [-5.32, -13.95, 13.93], [-5.32, -8.1, 13.93], [-1.77, -10.35, 13.93], [-1.77, -13.95, 13.93], [-1.77, -8.1, 13.93], [-3.54, -8.1, 15.7], [-3.54, -12.15, 15.7], [-3.54, -10.8, 15.7], [-3.54, -13.49, 15.7], [0.0, -8.1, 15.7], [0.0, -12.15, 15.7], [0.0, -10.8, 15.7], [0.0, -13.49, 15.7], [-5.32, -10.35, 17.47], [-5.32, -13.95, 17.47], [-5.32, -8.1, 17.47], [-1.77, -10.35, 17.47], [-1.77, -13.95, 17.47], [-1.77, -8.1, 17.47], [-3.54, -8.1, 19.25], [-3.54, -12.15, 19.25], [-3.54, -10.8, 19.25], [-3.54, -13.49, 19.25], [0.0, -8.1, 19.25], [0.0, -12.15, 19.25], [0.0, -10.8, 19.25], [0.0, -13.49, 19.25], [-5.32, -10.35, 21.02], [-5.32, -13.95, 21.02], [-5.32, -8.1, 21.02], [-1.77, -10.35, 21.02], [-1.77, -13.95, 21.02], [-1.77, -8.1, 21.02], [-3.54, -8.1, 22.79], [-3.54, -12.15, 22.79], [-3.54, -10.8, 22.79], [-3.54, -13.49, 22.79], [0.0, -8.1, 22.79], [0.0, -12.15, 22.79], [0.0, -10.8, 22.79], [0.0, -13.49, 22.79], [-5.32, -10.35, 24.56], [-5.32, -13.95, 24.56], [-5.32, -8.1, 24.56], [-1.77, -10.35, 24.56], [-1.77, -13.95, 24.56], [-1.77, -8.1, 24.56], [-3.53, -8.1, 26.34], [-3.53, -12.14, 26.31], [-3.53, -10.8, 26.31], [-3.54, -13.49, 26.32], [-7.08, -8.1, 26.32], [-0.0, -12.16, 26.31], [-7.08, -10.81, 26.32], [-0.01, -13.5, 26.29], [-5.27, -10.41, 28.14], [-5.31, -13.97, 28.01], [-5.25, -8.13, 28.22], [-1.76, -10.41, 28.14], [-1.79, -13.94, 28.16], [-1.73, -8.12, 28.15], [-3.36, -8.1, 29.83], [-3.54, -12.33, 29.83], [-3.54, -10.99, 29.76], [-3.58, -13.67, 29.86], [-7.05, -8.21, 29.71], [-7.05, -12.13, 29.76], [-7.05, -10.79, 29.79], [-7.04, -13.48, 29.68], [-5.42, -14.0, 31.31], [-0.66, -10.48, 32.06], [-2.14, -8.6, 31.84], [-2.18, -9.23, 50.57], [-0.76, -5.4, 49.89], [-0.86, -10.94, 49.8], [-5.83, -0.23, 50.07], [-2.18, -3.8, 49.71], [-3.31, -14.07, 49.48], [-0.86, -13.31, 49.44], [-2.18, -6.94, 49.43], [-2.25, -8.47, 49.26], [-5.69, -14.4, 49.16], [-5.83, -2.02, 48.86], [-5.9, -4.39, 49.05], [-2.26, -13.25, 48.74], [-2.59, -11.75, 48.59], [-5.97, -10.83, 48.73], [-1.01, -8.96, 48.4], [-3.48, -8.77, 48.37], [-3.54, -2.07, 48.42], [-1.04, -2.08, 48.27], [-2.29, -2.98, 48.43], [-2.33, -16.18, 47.96], [-5.71, -8.46, 47.82], [-5.88, -5.23, 47.74], [-4.71, -6.21, 47.62], [-0.07, -6.11, 47.79], [-7.06, -15.63, 47.54], [-4.56, -15.62, 47.4], [-2.18, -13.86, 47.3], [-5.62, -12.94, 47.31], [-5.89, -11.42, 47.32], [-2.36, -3.89, 47.16], [-2.43, -6.3, 46.96], [-2.43, -10.25, 46.79], [-5.86, -16.06, 46.69], [-5.85, -1.4, 46.5], [-4.78, -10.67, 46.53], [-0.13, -11.19, 46.55], [-5.89, -4.27, 46.52], [-2.34, -1.13, 45.96], [-0.53, -13.56, 45.71], [-0.59, -2.83, 45.72], [-4.09, -2.85, 45.68], [-4.05, -13.7, 45.69], [-2.38, -8.21, 45.69], [-5.99, -8.21, 45.64], [-5.91, -15.31, 45.36], [-2.37, -12.14, 44.96], [-3.6, -5.44, 44.93], [-1.1, -5.46, 44.94], [-2.34, -15.05, 44.8], [-2.34, -0.38, 44.61], [-5.88, -6.2, 44.64], [-5.88, -10.19, 44.5], [-5.88, -12.55, 44.38], [-2.34, -5.01, 44.14], [-2.34, -3.47, 44.1], [-5.88, -2.74, 44.06], [-1.07, -0.82, 43.84], [-3.59, -0.83, 43.83], [-3.59, -10.31, 43.73], [-1.08, -10.31, 43.74], [-2.34, -11.2, 43.73], [-2.34, -8.15, 43.43], [-5.88, -0.21, 43.36], [-5.88, -13.35, 43.06], [-4.62, -14.25, 43.05], [-0.05, -14.25, 43.06], [-0.05, -7.53, 42.96], [-4.62, -7.54, 42.96], [-2.34, -5.62, 42.73], [-5.88, -4.89, 42.7], [-5.88, -3.35, 42.65], [-2.33, -12.01, 42.42], [-2.34, -14.36, 42.3], [-2.33, -2.16, 42.15], [-5.88, -7.98, 42.19], [-5.88, -9.51, 41.99], [-4.62, -2.9, 41.88], [-0.05, -2.9, 41.88], [-5.88, -12.41, 41.84], [-2.34, -9.21, 41.36], [-0.56, -5.54, 41.1], [-0.57, -10.92, 41.09], [-4.11, -10.92, 41.1], [-4.11, -5.53, 41.1], [-2.34, -0.12, 41.1], [-5.88, -0.14, 41.09], [-5.88, -7.24, 40.83], [-2.34, -4.05, 40.35], [-3.59, -13.56, 40.31], [-1.08, -13.56, 40.31], [-2.34, -6.95, 40.2], [-2.34, -8.48, 40.0], [-5.88, -14.3, 40.04], [-5.88, -2.1, 39.89], [-5.88, -4.45, 39.77], [-2.34, -13.11, 39.54], [-2.34, -11.56, 39.49], [-5.88, -10.84, 39.46], [-1.07, -8.92, 39.24], [-3.59, -8.92, 39.23], [-3.59, -2.21, 39.13], [-1.08, -2.21, 39.14], [-2.34, -3.1, 39.13], [-2.34, -0.05, 38.83], [-5.88, -8.31, 38.76], [-5.88, -5.25, 38.46], [-4.62, -6.15, 38.45], [-0.05, -6.15, 38.45], [-0.05, -15.63, 38.35], [-4.62, -15.64, 38.35], [-2.34, -13.72, 38.13], [-5.88, -12.99, 38.09], [-5.88, -11.45, 38.04], [-2.33, -3.91, 37.81], [-2.34, -6.26, 37.69], [-2.33, -10.26, 37.55], [-5.88, -16.08, 37.58], [-5.88, -1.42, 37.43], [-4.62, -10.99, 37.27], [-0.05, -10.99, 37.28], [-5.9, -4.31, 37.25], [-2.35, -1.08, 36.71], [-0.55, -13.68, 36.53], [-0.56, -2.77, 36.53], [-4.11, -2.85, 36.48], [-4.11, -13.67, 36.51], [-2.38, -8.23, 36.52], [-5.88, -8.25, 36.52], [-5.88, -15.36, 36.21], [-2.33, -12.23, 35.68], [-3.68, -5.27, 35.68], [-1.19, -5.53, 35.73], [-2.33, -15.02, 35.54], [-2.32, -0.35, 35.34], [-5.97, -6.18, 35.54], [-5.87, -10.21, 35.34], [-5.9, -12.56, 35.3], [-2.37, -4.94, 34.93], [-2.22, -3.41, 34.88], [-5.89, -2.89, 34.96], [-1.05, -0.76, 34.57], [-3.54, -0.78, 34.5], [-3.55, -10.34, 34.51], [-1.06, -10.36, 34.53], [-2.31, -11.26, 34.49], [-2.33, -8.18, 34.15], [-5.82, -0.12, 33.82], [-5.86, -13.18, 33.9], [-4.58, -14.06, 33.79], [-7.08, -14.11, 33.71], [-7.12, -7.57, 33.92], [-4.64, -7.44, 33.89], [-2.4, -5.54, 33.5], [-6.26, -5.01, 33.53], [-5.97, -3.49, 33.56], [-2.3, -12.0, 33.11], [-2.27, -14.4, 33.11], [-2.22, -2.07, 32.91], [-5.86, -7.99, 33.14], [-5.81, -9.51, 33.01], [-4.58, -3.34, 32.86], [-7.04, -2.75, 32.75], [-5.82, -12.13, 32.78], [-3.92, -10.48, 32.06], [-4.33, -5.66, 32.2], [-1.96, -0.04, 31.73], [-5.87, -7.38, 31.72]], "largest_force_eV_per_A": 0.01}, "notes_on_the_results": {"warnings": ["Ca₃BN₃'s bare levels, and so the dipole, are those of its partly filled plane, and may be far from a real surface's. So may the line-up, where the crystals hardly bond.", "Ca₅P₃O₁₂F's bare levels, and so the dipole, are those of its partly filled plane, and may be far from a real surface's. So may the line-up, where the crystals hardly bond."]}, "run_times": ["structure search with the learned potential PET-MAD and D3 (364 atoms): 1,697 s on 16 vCPUs (AMD EPYC).", "r²SCAN+rVV10 potentials and edges of a bulk crystal in our DFT code, 2 runs (7 to 42 atoms): 4 to 20 s each on 16 vCPUs (AMD EPYC).", "HSE06 band edges of a bulk crystal in our DFT code (7 atoms): 16 s on 16 vCPUs (Intel Xeon).", "HSE06 band edges of a bulk crystal in our DFT code (42 atoms): 17 s on 60 vCPUs (AMD EPYC).", "r²SCAN+rVV10 relaxation of a slab in our DFT code, 4 runs (168 to 364 atoms): 189 to 4,454 s each on 16 vCPUs (Intel Xeon).", "r²SCAN+rVV10 single point of a slab in our DFT code (364 atoms): 451 s on 60 vCPUs (Intel Xeon).", "r²SCAN+rVV10 single point of a slab in our DFT code, 2 runs (168 to 196 atoms): 157 to 218 s each on 16 vCPUs (Intel Xeon)."]}